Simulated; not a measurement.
{"formula": "Ce2GdRu2", "space_group": "C2/c", "property": "Bader charges", "method": {"name": "r²SCAN, with Bader's analysis of the density", "program": "our DFT code", "known_error": "In our tests on over 100 crystals, our DFT code's and VASP's mean charges of an element differed by 0.01 e in the median, and by about 0.3 e at most, in perchlorates, where our DFT code's match a calculation with all the electrons."}, "notes": ["A Bader charge is not an oxidation state: in a salt it's usually smaller, and in an alloy it also counts how the atoms share the space.", "Our own script averages the atoms' charges, and gives any maximum of the density on a bond between two like atoms of a non-metal or metalloid to those atoms.", "Electrons between the atoms, as in an electride, count as an atom's unless the density has a maximum there.", "The remaining notes are on the crystal's structure and ground state.", "r²SCAN leaves the 4f electron of trivalent Ce at the Fermi level, which can make an insulator a metal. A partly filled 4f shell has several states in r²SCAN, and a calculation can end in one that is up to 0.1 eV per atom above the lowest.", "r²SCAN can choose the wrong magnetic order in a metal."], "structure": {"cell": {"a": 9.237, "b": 7.857, "c": 6.45, "beta": 99.99}, "sites": [["Ce", "8f", 0.1698, 0.0564, 0.4459], ["Gd", "4e", 0, 0.6315, 0.25], ["Ru", "8f", 0.1471, 0.2646, 0.1932]], "relaxed_in": "r²SCAN", "starting_structure": "a guess, made by putting other elements into another crystal's structure, and relaxing or resizing it with learned potentials"}, "values": {"mean_charges_e": {"Ce": 0.79, "Gd": 1.3, "Ru": -1.43}, "mean_basin_volumes_Å3": {"Ce": 22.0, "Gd": 20.3, "Ru": 25.5}}, "ground_state": {"method": "r²SCAN", "program": "our DFT code", "energy_above_hull_meV_per_atom": 19, "magnetic_order": "antiferromagnetic"}, "run_times": {"this_property": ["Our DFT code, r²SCAN single point with Bader charges (20 atoms, 192 k-points, spin-polarised): 5.6 min on 16 vCPUs (Intel Xeon)."]}}